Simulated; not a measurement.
{"material": "R-3m TlSbTe₂(11-20) on C2/m As₂Te₃(001)", "family": "junctions of semiconductors and insulators", "design": {"substrate": "As2Te3", "film": "TlSbTe2", "fit": 1}, "method": "One abrupt interface between two stoichiometric slabs in vacuum, at 0 K, with the film strained to the substrate. Indices are on the axes of each space group's standard setting. Each crystal was relaxed beforehand in r²SCAN+rVV10 in VASP. The learned potential PET-MAD ranked its faces and endings, and with D3 chose the arrangement, and but for magnetic metals and some other magnets set the film's thinning and inner displacements and each slab's far face, which DFT holds as they are. r²SCAN+rVV10 in our DFT code (PAW, 480 eV, dipole correction) relaxed up to 6 Å on each side of the interface, and the same atoms of each slab alone, for up to three pairs of endings. The values are those of the pair with the highest work of separation less the cost of its two cuts, which is the potential's less what the bare slabs gain in DFT. Band edges are those of the unstrained bulk crystals in HSE06, plus any spin–orbit shift, lined up by the atoms' potentials in each slab's middle, and followed to the interface along any field there. The spin–orbit shifts of As₂Te₃ and TlSbTe₂ are HSE06's own, on that build. They're how far the whole zone's edges move, against the mean potential, when the coupling is turned on. A bare slab's levels follow its field only until a band edge reaches the Fermi level, but the dipole follows it all the way, as the joined cell's levels do.", "check_against_measurements": {"summary": "The valence offsets were compared with published measurements on 103 pairs, whatever face was measured, and the conduction offsets on 40, many of them derived from measured gaps. They were 0.91 and 0.93 eV off (root mean square). Half of the valence offsets were within 0.38 eV, but 19 missed by over 1 eV, and the worst by 3.9 eV. Sorted afterwards, those with a face that is said to be made neutral by a partly filled plane, or with a warning of a field, did no better than predicting no change, and those with a gap of over 6 eV were about 1.2 eV off. The work and the dipole are unchecked. About a fifth of the library was added after this comparison: most of its magnets, ordered alloys and semimetals, every crystal of over 24 atoms, and those with Pr, Nd or a noble gas.", "properties": {"valence offset": {"bar": "missed, with a mean error in a change of 0.92 eV, against a bar of 0.35 and 1.76 for predicting no change", "least_change_taken_as_resolved": "0.95 eV"}, "conduction offset": {"bar": "missed, with a mean error in a change of 0.70 eV, against a bar of 0.35 and 1.42 for predicting no change", "least_change_taken_as_resolved": "0.95 eV"}}}, "known_limit": "Our DFT code often warns that a k-mesh, which is shifted off Γ, lacks the crystal's symmetry. For 107 bulk crystals with that warning, the HSE06 gaps were within 0.1 eV of VASP's. Its effect on the slabs is untested.", "warnings": ["Nothing tests how far the two crystals would react in time, or whether this interface could be grown. Other faces, endings or oxygen contents can give very different values."], "caution": "Some of these results are doubtful; see the notes after them.", "substrate": {"formula": "As2Te3", "space_group": "C2/m", "lattice_lengths_A": [14.653, 4.022, 10.022], "face": "(001)", "cells_in_the_ending": 1, "outer_planes_before_relaxing": "As, Te at 1.0 Å, Te at 1.5 Å, As at 3.0 Å", "on_the_relaxed_bare_face": "each element's outermost atom lies at a depth of 0.0 Å for As and 0.8 Å for Te", "hse06_gap_eV": 0.58, "r2scan_rvv10_gap_without_spin_orbit_coupling_eV": 0.57, "spin_orbit_coupling_included": true, "bare_ionisation_energy_eV": 4.83, "bare_electron_affinity_eV": 4.25}, "film": {"formula": "TlSbTe2", "space_group": "R-3m", "lattice_lengths_A": [4.449, 4.449, 23.265], "face": "(11-20)", "cells_in_the_ending": 1, "outer_planes_before_relaxing": "TlSbTe₂, TlSbTe₂ at 2.2 Å", "on_the_relaxed_bare_face": "each element's outermost atom lies at a depth of 0.0 Å for Tl, 0.6 Å for Te and 0.9 Å for Sb", "note": "The lattice lengths are the unstrained crystal's, and the bare levels the strained film's.", "hse06_gap_eV": null, "r2scan_rvv10_gap_without_spin_orbit_coupling_eV": 0.17, "spin_orbit_coupling_included": true, "bare_ionisation_energy_eV": null, "bare_electron_affinity_eV": null}, "fit": "1 cell of TlSbTe₂(11-20) on 2 of As₂Te₃(001), with [1-100] along [1-10], in 58.9 Å² and 100 atoms; the film is strained by +2.0% and −3.4% in the plane and −0.8% along its normal", "values": {"valence_offset_eV": null, "conduction_offset_eV": null, "work_of_separation_J_per_m2": 0.46, "shortest_distance_across_A": 2.93, "interface_dipole_eV": -0.35, "alignment": null}, "standard_errors": {}, "definitions": {"valence_offset_eV": "The film's valence edge less the substrate's.", "conduction_offset_eV": "The film's conduction edge less the substrate's.", "work_of_separation_J_per_m2": "The energy to part the interface into two relaxed slabs, with the film still strained.", "shortest_distance_across_A": "The shortest distance between an atom of the substrate and one of the film.", "interface_dipole_eV": "How far joining raises the film's levels against the substrate's, from where a common vacuum level puts them."}, "search": ["the learned potential PET-MAD, with D3's dispersion, relaxed 32 placings, and has a work of separation of 0.46 J/m² for this one", "As₂Te₃ ends, before relaxing and in one cell of its face, in As, Te at 1.0 Å, Te at 1.5 Å, As at 3.0 Å", "TlSbTe₂ ends, before relaxing and in one cell of its face, in TlSbTe₂, TlSbTe₂ at 2.2 Å"], "other_endings": [], "bonding": "shortest distance across 2.93 Å (Te–As, the film's atom first); contacts within 1.17 times their covalent radii and 0.7 Å of both atoms' shortest: Te–As 1.7 per nm² at 2.93 Å, Tl–Te 1.7 per nm² at 3.28 Å", "structure": {"cell_A": [[2.011, 7.327, 0.0], [-8.043, 0.0, 0.0], [0.0, 0.0, 64.0]], "symbols": "As Te Te As Te Te As Te Te As As Te Te As Te Te As Te Te As As Te Te As Te Te As Te Te As As Te Te As Te Te As Te Te As As Te Te As Te Te As Te Te As As Te Te As Te Te As Te Te As Tl Sb Te Te Tl Sb Te Te Tl Sb Te Te Tl Sb Te Te Tl Sb Te Te Tl Sb Te Te Tl Sb Te Te Tl Sb Te Te Tl Sb Te Te Tl Sb Te Te", "substrate_atoms": 60, "positions_from_the_learned_potential_A": [[-2.0, 6.98, 6.56], [-4.02, 2.1, 7.41], [-4.01, 5.91, 8.0], [-2.01, 1.3, 9.38], [-2.01, 3.81, 10.47], [-4.02, 0.3, 11.13], [-4.02, 2.82, 12.22], [-4.02, 5.44, 13.68], [-2.01, 1.92, 14.16], [-2.01, 4.35, 15.18], [-4.02, 0.54, 16.44], [-4.02, 2.98, 17.46], [-4.02, 6.78, 17.93], [-2.01, 2.07, 19.39], [-2.01, 4.61, 20.48], [-4.02, 1.1, 21.13], [-4.02, 3.63, 22.21], [-4.02, 6.25, 23.67], [-2.01, 2.73, 24.14], [-2.01, 5.16, 25.17], [-4.02, 1.35, 26.43], [-4.02, 3.79, 27.45], [-2.01, 0.26, 27.92], [-2.01, 2.88, 29.38], [-1.99, 5.41, 30.49], [-4.02, 1.88, 31.1], [-4.0, 4.46, 32.17], [-4.05, 7.06, 33.59], [-2.04, 3.54, 34.15], [-1.98, 5.94, 35.26], [-6.02, 6.98, 6.56], [0.0, 2.1, 7.41], [0.01, 5.91, 8.0], [-6.04, 1.3, 9.38], [-6.03, 3.81, 10.47], [-0.0, 0.3, 11.13], [-0.0, 2.82, 12.22], [-0.0, 5.44, 13.68], [-6.03, 1.92, 14.16], [-6.03, 4.35, 15.18], [-0.0, 0.54, 16.44], [-0.0, 2.98, 17.46], [0.0, 6.78, 17.93], [-6.03, 2.07, 19.39], [-6.03, 4.61, 20.48], [-0.0, 1.1, 21.13], [-0.0, 3.63, 22.21], [-0.0, 6.25, 23.67], [-6.03, 2.73, 24.14], [-6.03, 5.16, 25.17], [-0.0, 1.35, 26.43], [-0.0, 3.79, 27.45], [-6.03, 0.26, 27.92], [-6.03, 2.88, 29.38], [-6.05, 5.41, 30.47], [-0.02, 1.89, 31.12], [0.01, 4.37, 32.27], [-0.02, 7.05, 33.8], [-5.97, 3.53, 34.18], [-5.98, 5.98, 35.14], [-6.6, 3.14, 57.44], [-1.58, 6.8, 56.91], [-3.88, 4.86, 57.16], [-1.26, 1.44, 57.15], [-5.59, 6.81, 55.02], [-2.57, 3.14, 55.21], [-4.92, 1.24, 55.08], [-0.23, 5.06, 55.08], [-6.59, 3.16, 52.76], [-1.56, 6.82, 52.76], [-3.88, 4.89, 52.76], [-1.25, 1.43, 52.76], [-5.58, 6.82, 50.56], [-2.56, 3.16, 50.56], [-4.89, 1.22, 50.56], [-0.24, 5.1, 50.56], [-6.59, 3.16, 48.35], [-1.56, 6.82, 48.35], [-3.88, 4.89, 48.35], [-1.25, 1.43, 48.35], [-5.58, 6.82, 46.14], [-2.56, 3.16, 46.14], [-4.89, 1.22, 46.14], [-0.24, 5.1, 46.14], [-6.59, 3.16, 43.93], [-1.56, 6.82, 43.93], [-3.88, 4.89, 43.93], [-1.25, 1.43, 43.94], [-5.6, 6.84, 41.79], [-2.57, 3.18, 41.8], [-4.89, 1.19, 41.81], [-0.23, 5.08, 41.81], [-6.53, 3.08, 39.6], [-1.55, 6.78, 39.43], [-3.92, 4.95, 39.55], [-1.28, 1.45, 39.52], [0.11, 1.8, 36.15], [-2.72, 3.14, 37.68], [-4.86, 1.14, 37.39], [-0.09, 5.08, 37.49]], "relaxed_positions_A": [[-2.0, 6.98, 6.56], [-4.02, 2.1, 7.41], [-4.01, 5.91, 8.0], [-2.01, 1.3, 9.38], [-2.01, 3.81, 10.47], [-4.02, 0.3, 11.13], [-4.02, 2.82, 12.22], [-4.02, 5.44, 13.68], [-2.01, 1.92, 14.16], [-2.01, 4.35, 15.18], [-4.02, 0.54, 16.44], [-4.02, 2.98, 17.46], [-4.02, 6.78, 17.93], [-2.01, 2.07, 19.39], [-2.01, 4.61, 20.48], [-4.02, 1.1, 21.13], [-4.02, 3.63, 22.21], [-4.02, 6.25, 23.67], [-2.01, 2.73, 24.14], [-2.01, 5.16, 25.17], [-4.02, 1.35, 26.43], [-4.02, 3.79, 27.45], [-2.01, 0.26, 27.92], [-2.01, 2.88, 29.38], [-1.98, 5.41, 30.51], [-4.01, 1.9, 31.09], [-3.97, 4.46, 32.16], [-4.05, 7.08, 33.56], [-2.02, 3.51, 34.16], [-1.9, 5.92, 35.3], [-6.02, 6.98, 6.56], [0.0, 2.1, 7.41], [0.01, 5.91, 8.0], [-6.04, 1.3, 9.38], [-6.03, 3.81, 10.47], [-0.0, 0.3, 11.13], [0.0, 2.82, 12.22], [0.0, 5.44, 13.68], [-6.03, 1.92, 14.16], [-6.03, 4.35, 15.18], [0.0, 0.54, 16.44], [0.0, 2.98, 17.46], [0.0, 6.78, 17.93], [-6.03, 2.07, 19.39], [-6.03, 4.61, 20.48], [0.0, 1.1, 21.13], [0.0, 3.63, 22.21], [0.0, 6.25, 23.67], [-6.03, 2.73, 24.14], [-6.03, 5.16, 25.17], [0.0, 1.35, 26.43], [0.0, 3.79, 27.45], [-6.03, 0.26, 27.92], [-6.03, 2.88, 29.38], [-6.04, 5.39, 30.5], [-0.01, 1.88, 31.11], [0.03, 4.33, 32.28], [0.01, 7.01, 33.78], [-5.95, 3.48, 34.16], [-5.93, 5.94, 35.09], [-6.59, 3.16, 57.44], [-1.56, 6.81, 56.91], [-3.86, 4.87, 57.16], [-1.24, 1.45, 57.16], [-5.57, 6.82, 55.02], [-2.55, 3.16, 55.21], [-4.9, 1.26, 55.08], [-0.21, 5.08, 55.08], [-6.57, 3.17, 52.77], [-1.54, 6.84, 52.77], [-3.86, 4.9, 52.77], [-1.23, 1.45, 52.77], [-5.56, 6.84, 50.56], [-2.54, 3.18, 50.56], [-4.87, 1.24, 50.56], [-0.22, 5.11, 50.56], [-6.57, 3.17, 48.35], [-1.54, 6.84, 48.35], [-3.86, 4.9, 48.35], [-1.23, 1.45, 48.35], [-5.56, 6.84, 46.14], [-2.54, 3.18, 46.15], [-4.87, 1.24, 46.15], [-0.22, 5.11, 46.15], [-6.57, 3.17, 43.94], [-1.54, 6.84, 43.94], [-3.86, 4.9, 43.94], [-1.23, 1.45, 43.94], [-5.61, 6.86, 41.78], [-2.57, 3.17, 41.84], [-4.88, 1.19, 41.82], [-0.21, 5.1, 41.81], [-6.54, 3.06, 39.54], [-1.54, 6.74, 39.46], [-3.93, 4.91, 39.6], [-1.3, 1.46, 39.54], [0.1, 1.73, 36.1], [-2.79, 3.08, 37.7], [-4.88, 1.09, 37.41], [-0.13, 5.07, 37.47]], "largest_force_eV_per_A": 0.028}, "notes_on_the_results": {"warnings": ["The slab of TlSbTe₂ carries a field. The values are less sure for that.", "Over the whole zone, and with spin–orbit coupling, HSE06 leaves TlSbTe₂ next to no gap, so it has no band edges to line up.", "The joined cell has rearranged, moving an atom of Tl in TlSbTe₂ by 2.6 Å, and another search could end elsewhere.", "The comparison with measurements had no search of the whole zone, and took every spin–orbit shift from r²SCAN, so it doesn't test how the edges of As₂Te₃ are found here."], "why_null": "Values of hse06_gap_eV, bare_ionisation_energy_eV, bare_electron_affinity_eV, valence_offset_eV, conduction_offset_eV and alignment that aren't known to be sound are left out."}, "run_times": ["structure search with the learned potential PET-MAD and D3 (100 atoms): 205 s on 16 vCPUs (AMD EPYC).", "r²SCAN+rVV10 potentials and edges of a bulk crystal in our DFT code, 2 runs (4 to 10 atoms): 5 to 6 s each on 16 vCPUs (AMD EPYC, Intel Xeon).", "HSE06 band edges of a bulk crystal in our DFT code, 2 runs (4 to 10 atoms): 8 to 19 s each on 16 vCPUs (AMD EPYC, Intel Xeon).", "r²SCAN+rVV10 relaxation of a slab in our DFT code, 3 runs (40 to 100 atoms): 51 to 220 s each on 16 vCPUs (AMD EPYC, Intel Xeon).", "r²SCAN+rVV10 single point of a slab in our DFT code, 3 runs (40 to 100 atoms): 44 to 254 s each on 16 vCPUs (AMD EPYC, Intel Xeon).", "HSE06 band edges of As₂Te₃, at listed points and over the zone, in our DFT code (10 atoms): 22 s on 16 vCPUs (AMD EPYC).", "HSE06 band edges of As₂Te₃ over the zone, without and with spin–orbit coupling, each started from r²SCAN, in our DFT code (10 atoms): 510 s on 16 vCPUs (Intel Xeon).", "HSE06 band edges of TlSbTe₂, at listed points and over the zone, in our DFT code (4 atoms): 15 s on 16 vCPUs (AMD EPYC).", "HSE06 band edges of TlSbTe₂ over the zone, without and with spin–orbit coupling, each started from r²SCAN, in our DFT code (4 atoms): 161 s on 16 vCPUs (Intel Xeon)."]}